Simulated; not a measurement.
{"material": "Fd-3m LiGa(111) on Fm-3m GeTe(111)", "family": "metals on semiconductors and insulators", "design": {"substrate": "GeTe Fm-3m", "film": "LiGa", "fit": 1}, "method": "One abrupt interface between two stoichiometric slabs in vacuum, at 0 K, with the film strained to the substrate. Each crystal was relaxed beforehand in r²SCAN+rVV10 in VASP. The learned potential PET-MAD ranked its faces and endings, and with D3 chose the arrangement, and but for a ferromagnet set the film's thinning and inner displacements and each slab's far face, which DFT holds as they are. r²SCAN+rVV10 in our DFT code (PAW, 480 eV, dipole correction) relaxed up to 6 Å on each side of the interface, and the same atoms of each slab alone, for up to three pairs of endings. The values are those of the pair with the highest work of separation less what its two cuts cost in the potential. Band edges are those of the unstrained bulk crystals in HSE06, plus any spin–orbit shift from r²SCAN in VASP, lined up by the atoms' potentials in each slab's middle, and followed to the interface along any field there.", "check_against_measurements": {"summary": "The barriers were compared with published measurements on 249 pairs, whatever face was measured and with a pair's two barriers related by its measured gap, and were 0.45 eV off for electrons and 0.53 for holes (root mean square), with the largest misses on wide gaps. Their differences between two substrates under one metal beat predicting none, though for electrons only narrowly without the gaps of over 5 eV, but those between two metals on one substrate didn't: they were 0.44 eV off against 0.38, though 70% of those measured at 0.2 eV or more had the right sign. The works were compared with those of 62 pairs, mostly from liquid drops on ceramics or glass and then raised by 28% (the median by which the solid metals' calculated surface energies exceed their liquids' measured surface tensions), and were 0.76 J/m² too high on average, most of all on nitrides, SiC and diamond, and their differences were worse than predicting none (1.04 against 0.54 J/m²). The dipole is unchecked. Where two metals' barriers were calculated to differ by 0.65 eV or more, the measured difference was typically a third of that, so a ranking of metals is the calculation's, and may not hold in real contacts. The 25 electron barriers that were calculated at 0.6 eV or less, with 1.5 eV or more for holes, were 0.5 eV too low on average. About a fifth of the library was added after this comparison: most of its magnets, ordered alloys and semimetals, every crystal of over 24 atoms, and those with Pr, Nd or a noble gas. Eleven electron barriers with those metals, seven of them Cr's, were then 0.77 eV off, or 0.43 without Cr on BN, which was 2.2 eV too low. Three more were stopped unfinished.", "properties": {"electron barrier": {"bar": "missed, with an error in a change of substrate of 0.63 eV, against a bar of 0.40 and 1.31 for predicting no change", "least_change_taken_as_resolved": "0.65 eV"}, "hole barrier": {"bar": "missed, with an error in a change of substrate of 0.80 eV, against a bar of 0.40 and 1.71 for predicting no change", "least_change_taken_as_resolved": "0.8 eV"}}, "failed": {"a barrier's change between two metals on one substrate": "an error of 0.44 eV, against a bar of 0.40 and 0.38 for predicting no change", "work of separation": "an error in a change of 1.04 J/m², against a bar of 0.45 and 0.54 for predicting no change"}}, "warnings": ["GeTe's bare levels, and so the dipole, are those of its partly filled plane, and may be far from a real surface's.", "Spin–orbit coupling may close or invert GeTe's gap, which these edges don't allow for, so they may be out by a few tenths of an eV.", "Nothing tests whether the two crystals would react, or whether this interface could be grown. Other faces, endings or oxygen contents can give very different values."], "caution": "Some of these results are doubtful; see the notes after them.", "substrate": {"formula": "GeTe", "space_group": "Fm-3m", "lattice_lengths_A": [5.945, 5.945, 5.945], "face": "(111)", "cells_in_the_ending": 2, "outer_planes_before_relaxing": "Ge, Te₂ at 1.7 Å", "hse06_gap_eV": 0.28, "spin_orbit_coupling_included": true, "bare_ionisation_energy_eV": 4.45, "bare_electron_affinity_eV": 4.17}, "film": {"formula": "LiGa", "space_group": "Fd-3m", "lattice_lengths_A": [6.139, 6.139, 6.139], "face": "(111)", "cells_in_the_ending": 1, "outer_planes_before_relaxing": "Li, Ga at 0.9 Å, Ga at 1.8 Å, Li at 2.7 Å", "bare_work_function_eV": 2.92}, "fit": "2 cells of LiGa(111) on 2 of GeTe(111), with [10-1] along [10-1], in 30.6 Å² and 60 atoms; the film is strained by −3.2% and −3.2% in the plane and +0.7% along its normal", "values": {"electron_barrier_eV": 0.64, "hole_barrier_eV": -0.36, "work_of_separation_J_per_m2": 1.04, "shortest_distance_across_A": 2.62, "interface_dipole_eV": -1.89}, "standard_errors": {"electron_barrier_eV": 0.36, "hole_barrier_eV": 0.36}, "definitions": {"electron_barrier_eV": "The substrate's conduction edge less the Fermi level.", "hole_barrier_eV": "The Fermi level less the substrate's valence edge.", "work_of_separation_J_per_m2": "The energy to part the interface into two relaxed slabs, with the film still strained.", "shortest_distance_across_A": "The shortest distance between an atom of the substrate and one of the film.", "interface_dipole_eV": "How far joining raises the film's levels against the substrate's, from where a common vacuum level puts them.", "standard_errors": "Rough allowances for tied endings, a field in a slab or charge in r²SCAN's bands. They aren't statistical, and leave out the method's own error."}, "search": ["the learned potential PET-MAD, with D3's dispersion, relaxed 32 placings, and has a work of separation of 1.26 J/m² for this one", "GeTe(111) is made neutral by a partly filled outer plane, and ends, before relaxing and in 2 cells of its face, in Ge, Te₂ at 1.7 Å", "LiGa ends, before relaxing and in one cell of its face, in Li, Ga at 0.9 Å, Ga at 1.8 Å, Li at 2.7 Å"], "other_endings": [], "bonding": "shortest distance across 2.62 Å (Ga–Ge, the film's atom first); contacts within 1.17 times their covalent radii and 0.7 Å of both atoms' shortest: Ga–Ge 9.8 per nm² at 2.62–2.72 Å, Li–Ge 3.3 per nm² at 2.66 Å, Li–Te 9.8 per nm² at 2.69–2.81 Å", "structure": {"cell_A": [[4.204, 0.0, 0.0], [0.0, 7.281, 0.0], [0.0, 0.0, 51.84]], "symbols": "Ge Te Te Ge Ge Te Te Ge Ge Te Te Ge Ge Te Te Ge Ge Te Te Ge Ge Te Te Ge Ge Te Te Ge Li Ga Ga Li Li Ga Ga Li Li Ga Ga Li Li Ga Ga Li Li Ga Ga Li Li Ga Ga Li Li Ga Ga Li Li Ga Ga Li", "substrate_atoms": 28, "positions_from_the_learned_potential_A": [[2.12, 6.06, 6.59], [0.01, 4.82, 7.96], [2.11, 1.15, 7.98], [0.01, 0.04, 9.51], [2.11, 3.71, 10.03], [2.1, 6.01, 11.58], [0.0, 2.41, 11.5], [2.1, 1.21, 13.26], [4.2, 4.85, 13.26], [0.0, 7.28, 14.98], [2.1, 3.64, 14.98], [0.0, 2.43, 16.69], [2.1, 6.07, 16.69], [2.1, 1.21, 18.41], [4.2, 4.85, 18.41], [2.1, 3.64, 20.13], [0.0, 7.28, 20.13], [0.0, 2.43, 21.84], [2.1, 6.07, 21.84], [0.0, 4.85, 23.56], [2.1, 1.21, 23.56], [2.08, 3.63, 25.16], [4.18, 0.01, 25.15], [2.2, 6.1, 27.01], [0.04, 2.38, 27.07], [0.02, 4.87, 28.52], [2.09, 1.19, 28.63], [2.94, 4.55, 31.09], [0.69, 5.62, 45.25], [2.79, 4.4, 44.16], [0.69, 3.19, 43.44], [0.69, 5.62, 42.47], [2.79, 4.4, 41.53], [0.69, 3.19, 40.61], [0.69, 5.61, 39.74], [2.79, 4.4, 38.84], [0.69, 3.19, 37.95], [0.69, 5.61, 37.05], [2.78, 4.38, 36.3], [0.68, 3.25, 35.19], [0.69, 5.85, 34.09], [2.77, 4.44, 33.8], [0.68, 3.42, 32.52], [2.79, 1.9, 31.16], [2.79, 1.98, 45.25], [0.69, 0.76, 44.16], [2.79, 6.83, 43.44], [2.79, 1.98, 42.47], [0.68, 0.76, 41.53], [2.79, 6.83, 40.61], [2.79, 1.97, 39.74], [0.69, 0.76, 38.84], [2.79, 6.83, 37.95], [2.79, 1.97, 37.05], [0.69, 0.78, 36.11], [2.79, 6.77, 35.29], [2.81, 1.86, 34.22], [0.72, 0.86, 32.95], [2.85, 6.72, 32.54], [0.92, 6.61, 30.47]], "relaxed_positions_A": [[2.12, 6.06, 6.59], [0.01, 4.82, 7.96], [2.11, 1.15, 7.98], [0.01, 0.04, 9.51], [2.11, 3.71, 10.03], [2.1, 6.01, 11.58], [0.0, 2.41, 11.5], [2.1, 1.21, 13.26], [4.2, 4.85, 13.26], [0.0, 7.28, 14.98], [2.1, 3.64, 14.98], [0.0, 2.43, 16.69], [2.1, 6.07, 16.69], [2.1, 1.21, 18.41], [4.2, 4.85, 18.41], [2.1, 3.64, 20.13], [0.0, 7.28, 20.13], [0.0, 2.43, 21.84], [2.1, 6.07, 21.84], [0.0, 4.85, 23.56], [2.1, 1.21, 23.56], [2.07, 3.62, 25.2], [4.16, -0.0, 25.21], [2.23, 6.11, 27.03], [0.05, 2.37, 27.02], [0.0, 4.84, 28.58], [2.08, 1.2, 28.63], [2.92, 4.56, 31.11], [0.71, 5.68, 45.3], [2.81, 4.47, 44.21], [0.71, 3.25, 43.48], [0.71, 5.68, 42.52], [2.81, 4.47, 41.57], [0.71, 3.25, 40.65], [0.71, 5.68, 39.78], [2.81, 4.46, 38.89], [0.71, 3.25, 37.99], [0.71, 5.68, 37.1], [2.81, 4.46, 36.34], [0.69, 3.28, 35.26], [0.71, 5.88, 34.16], [2.79, 4.44, 33.82], [0.71, 3.39, 32.54], [2.84, 1.9, 31.12], [2.81, 2.04, 45.3], [0.71, 0.83, 44.21], [2.81, 6.89, 43.48], [2.81, 2.04, 42.52], [0.71, 0.82, 41.57], [2.81, 6.89, 40.65], [2.81, 2.04, 39.78], [0.71, 0.82, 38.89], [2.81, 6.89, 37.99], [2.81, 2.04, 37.1], [0.71, 0.85, 36.19], [2.81, 6.83, 35.34], [2.81, 1.86, 34.19], [0.72, 0.85, 32.88], [2.83, 6.75, 32.56], [0.89, 6.68, 30.43]], "largest_force_eV_per_A": 0.011}, "notes_on_the_results": {"known_limit": "The crystals have begun to react or mix, which the values include, where atoms have lost at least half of their shortest bonds to their own crystal and are bonded to the other: 1 Ge of GeTe (from Te to Ga). Against measurements of liquid metals on crystals with a gap, this method's works of separation did worse than predicting no change. They are those of ideal, clean faces, and can be many times the measured ones, above all on diamond, SiC and nitrides. Our DFT code often warns that a k-mesh, which is shifted off Γ, lacks the crystal's symmetry. For 107 bulk crystals with that warning, the HSE06 gaps were within 0.1 eV of VASP's. Its effect on the slabs is untested.", "warnings": ["The Fermi level has reached r²SCAN's own valence band, whose carriers hold it back, so the barriers are less sure. The edges are read just behind the relaxed atoms.", "A negative barrier's size isn't reliable, since the edges were corrected after the charge had settled, and the k-mesh misses the band's extremum. It means that there is little or no barrier, and that the other is about the gap.", "The interface has rearranged, moving an atom of Ge in GeTe by 1.4 Å and an atom of Li in LiGa by 1.7 Å. The work includes that, and another search could end elsewhere."]}, "run_times": ["structure search with the learned potential PET-MAD and D3 (60 atoms): 115 s on 16 vCPUs (AMD EPYC).", "r²SCAN+rVV10 potentials and edges of a bulk crystal in our DFT code (2 atoms): 3 s on 16 vCPUs (AMD EPYC).", "HSE06 band edges of a bulk crystal in our DFT code (2 atoms): 5 s on 16 vCPUs (AMD EPYC).", "r²SCAN+rVV10 relaxation of a slab in our DFT code, 3 runs (28 to 60 atoms): 34 to 76 s each on 16 vCPUs (AMD EPYC).", "r²SCAN+rVV10 single point of a slab in our DFT code, 3 runs (28 to 60 atoms): 21 to 109 s each on 16 vCPUs (AMD EPYC)."]}